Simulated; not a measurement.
{"film": "amorphous In–Ga oxide (In:Ga = 2:1)", "defect": "an added O₂ molecule", "series": "O₂ molecules in amorphous In–Ga oxide (In:Ga = 2:1), from site to site", "method": "Plane-wave PAW DFT in our DFT code, at the one k-point (¼, ¼, ¼) and at the film's own fixed lattice. r²SCAN found the structures, with the middle of a smooth cutoff at 330 eV in the searches and then at 540 eV. HSE06, DD-PBE0 and HISS are single points at those structures, at 510 eV. DD-PBE0 has 1/ε∞ = 0.259 of exact exchange, by the film's calculated ε∞, and HISS is a double range-separated hybrid. An even number of electrons was relaxed without spin, and then tested for a lower magnetic state in r²SCAN, but not in the hybrids. \"HSE06, relaxed\" is no single point, but has each structure converged again in HSE06. At each charge DFT relaxed starting structures about the site. Where a first round of those gave a form of the wanted sort, with an even number of electrons, a learned potential proposed more. The lowest form of that sort was taken, which needn't be the lowest in the cell. Where hops were searched, it then settled, step by step, into any lower minimum that it reaches with its charge kept, either over less than 0.2 eV or, if that minimum is no hop away, by a way no higher than its lowest hop. The film wasn't annealed about it. The two added O stay bonded: as a molecule at 0, a superoxide at −1 and a peroxide at −2. Unlike other even forms, the molecule was relaxed with spin, as a triplet, and has to keep at least 1.4 of its spin of 2 on its own atoms. Two separate added O may lie lower, and so may the charge −4, as two oxide ions. The first starts lay within about 3.5 Å of the chosen O, and were followed wherever they relaxed to. No dispersion correction was added, which would lower a molecule's energy in the film. Its turning and rattling are treated as harmonic vibrations, which is crude in a wide void. A hop moves the defect by over 1.5 Å, or changes which anions are bonded to each other. It keeps its charge all the way, and in r²SCAN has a barrier back of at least 0.15 eV. Ways on which the charge leaves for a band weren't aimed at, and don't count. A hop may only cross the void that it's in, and leaving that can take several times as much, so the lowest doesn't show how mobile it is. It starts beside its cell's widest void, so the barriers to leaving that are probably higher than those between narrower places. Only the triplet's moves to other voids were aimed at, and at most sites only to those in which the molecule has at least 1.6 of its spin. That shuts out narrow voids, and any where it shares its spin with the film's O. A way counts if it keeps 1.4 at every minimum, though it may have less at a saddle. Splitting, or bonding to the film's O as a singlet, may be easier. A hop's barrier is r²SCAN's highest saddle over the start, with no zero-point energy or correction for images. Where it has several, those within 0.1 eV of that one were tested too, and some lower ones, as where its prefactor is large. Its rate adds the waiting time over any of them that lengthens the wait by a quarter or more in some method. An untested one may still be the slowest. A rate is along that one way, and counts no time in any minimum but the start. A hop's end may fall further. A single hop may be undone, so these aren't the activation energies of diffusion. Climbing-image nudged elastic bands (NEBs) ran towards the likeliest neighbouring minima. A saddle was sought at each hump, and any that converged was relaxed down both sides, until saddles, or NEBs with no hump, joined the two ends, or a few rounds had run. The lowest hops found are given, with each sort of end in turn. Rates are from harmonic transition-state theory with quantum modes and no thermal expansion, times Skodje and Truhlar's tunnelling factor for a parabolic barrier. A prefactor is one saddle's rate divided by exp(−barrier/kT), so it includes the zero-point energy, which the barrier leaves out. Every method's rate has r²SCAN's prefactor, in which any other mode within 15 cm⁻¹ of zero counts as 15. The modes are the whole cell's, at the lower cutoff. Structures and charges are r²SCAN's. A way that was still unjoined after a few rounds of NEBs was dropped, unless those put it under every joined hop, in which case more were run. In, Ga and Zn count as bonded to O, F or N within 2.65, 2.35 and 2.5 Å, and to Cl within 0.35 more. Two anions are bonded within 2.1 Å, or 2.3 with Cl. A metal's count of O leaves out an added O₂. Its bond to O is broken or made if it passes that length by 0.15 Å on both sides.", "film's_making": "The film is modelled by 8 cubic, periodic and stoichiometric cells of 180 atoms, with no surface and no hydrogen of their own. A learned potential cooled each from a melt, at 10 K/ps from 1,900 to 700 K, at no pressure. r²SCAN relaxed the cells to zero pressure, though a cube keeps a shear stress of about 1 GPa, and aged them: it put a vacancy (neutral, and +2) or a proton at each O, or a hydride beside each metal atom, relaxed, undid that and relaxed again, and kept any form that was over 0.04 eV lower with no O–O or metal–metal bond. A wider search can still find lower ones. A sputtered or ALD film isn't made so, and its structure may differ.", "known_errors": "At 14 sites of seven such defects in two compositions, r²SCAN's search was repeated with about twice the starts and paths. Two, of F and Cl in an O's place, found lower starts and hadn't ended. Of the others' 14 lowest barriers, eight stayed within 0.05 eV, and six fell, by 3 to 23%, so a lower hop is often missed. Converged again in cells four times as large, in r²SCAN at the lower cutoff, 13 barriers moved by 0.06 eV (root mean square; 4% of their mean), and one of them by about 20%. Another, which moves 26 atoms, didn't converge there. At the same structures, 94 r²SCAN barriers, none of them O₂'s, differed in VASP by 0.05 eV (root mean square; 4% of their mean), and the oxide ion's by 9%. Against the RPA at the same structures, 131 barriers of F, Cl, N₂ and the oxide ion differed by 8% in r²SCAN, 4% in HSE06, 5% in DD-PBE0 and 14% in HISS (root mean squares, over their mean of 1.3 eV). These defects' prefactors weren't tested, and nor was the harmonic approximation.", "lab_check": "We know of no measured barrier or rate that is surely this defect's, so these values are unchecked.", "cell": {"atoms": "In48 Ga24 O108", "side_Å": 13.19, "film's_density_g/cm³": 6.44}, "site": "cell 3, site 142, an O that was chosen beside its cell's widest void", "charges": [{"charge": "0", "start": {"it_is": "a triplet O₂ molecule", "bonds": ["O–O at 1.209 Å"], "its_anions": [{"atom": "O", "its_metals_(and_how_many_O_each_has)": "none", "Bader_charge_e": -0.01, "spin": 0.95}, {"atom": "O", "its_metals_(and_how_many_O_each_has)": "none", "Bader_charge_e": -0.12, "spin": 0.84}]}, "other_charges'_lowest_forms,_with_electrons_at_the_conduction_edge": {"−1": {"away_Å": 0.3, "over_this_start,_with_that_move_but_no_barrier_eV": {"r²SCAN": -0.23, "HSE06": -0.42, "DD-PBE0": -0.76, "HISS": -0.87, "HSE06, relaxed": -0.46}}, "−2": {"away_Å": 0.5, "over_this_start,_with_that_move_but_no_barrier_eV": {"r²SCAN": 0.14, "HSE06": -0.1, "DD-PBE0": -0.77, "HISS": -0.86, "HSE06, relaxed": -0.17}}}, "search": "12 relaxations at neighbouring places, 1 NEBs and 0 saddles, some of which may be the same", "hops": "None with a converged saddle, and its charge and spin kept all the way, was found within about 3.5 eV, which doesn't show that there is none.", "notes": ["In r²SCAN, HSE06, DD-PBE0, HISS and relaxed HSE06, another charge's lowest form lies under this one, so it may sooner change its charge in a film that has free electrons. Doing so in place may take more."]}], "note_on_the_runs": "A run of rough relaxations has up to four, with the time of all and the steps of the longest.", "run_times": ["rough r²SCAN relaxations of a search, in our DFT code, 3 runs (182 atoms): 1,240 to 2,204 s each on 8 vCPUs (AMD EPYC, Intel Xeon).", "rough r²SCAN bands, with their saddles and descents, in our DFT code (182 atoms): 1,627 s on 8 vCPUs (Intel Xeon)."]}